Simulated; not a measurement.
{"subject": "Diffusion of C along the (11-24)[1-100] symmetric tilt boundary of Ru (hcp)", "series": ["Solutes and the host's own atoms diffusing along the (11-24)[1-100] symmetric tilt boundary of Ru (hcp), in which the moving element changes", "Diffusion of C along grain boundaries of Ru (hcp), in which the boundary changes", "Diffusion of C along the (11-24)[1-100] symmetric tilt boundary of metals, in which the host changes"], "method": "Plane-wave PAW r²SCAN, at a cutoff of 450 eV, with no spin–orbit coupling, zero-point energy, tunnelling or entropy. The periodic cell has 120 sites and one defect, 8.3 Å from its images. Its size is fixed, as are the atoms at its second boundary, 12.9 Å away. The perfect crystal's cell has 96 sites, and meshes that are about as dense. A learned potential proposed the defect's forms and the hops between them, some of several atoms at once, within about 4.5 Å of the boundary. An optimiser of ours then relaxed on r²SCAN's forces the forms that might be lowest, and the forms and saddles of the lowest routes, aiming at 0.03 eV/Å, on 6 k-points and with a Gaussian smearing of 0.25 eV. Those runs had no spin. Hops in which atoms pass from site to site in a ring round the cell were left out. Each relaxed hop was traced from end to end, in steps that move no atom by more than about 1 Å, so a short one may have no points but its ends and its top. No frequencies were calculated. Each energy is a single point on 34 k-points, with a search for lower electronic states, extrapolated from a smearing of 0.15 eV. There the program solves a few k-points and interpolates to the rest, and the search's trials take a coarser mesh. The other methods are such single points on r²SCAN's deciding structures, on 34 k-points, scaled to their own volume of Ru: PBEsol (390 eV, lengths × 0.9954) and RPBE (390 eV, lengths × 1.0116). Lengths, charges and moments are r²SCAN's. A route is a chain of hops that carries C on without end, at least partly along the named direction, and its migration barrier is its highest point over that defect's lowest form. Each activation energy counts from the lowest state in its own cell, so where the boundary binds the mover it can have a higher one than the crystal and still carry more. An activation energy adds the cost of forming that defect from the lowest state of C in the same cell, with the host's atoms taken from or given to the perfect crystal. C was made to travel only as an interstitial.", "known_errors": "In random cases without a gap, a second search, twice as hard and on another potential, changed the easiest direction's value by 0.03 eV on average (2% of the mean value), and by over 0.1 eV in 4 of 32, and the other direction's by 0.02 eV on average (1% of the mean value), and by over 0.1 eV in 3 of 32. In tests, mostly of metals' grain boundaries, a new search in a cell of about twice the area changed the easiest direction's value by 0.15 eV on average (8% of the mean value), and by over 0.1 eV in 7 of 12, and the other direction's by 0.13 eV on average (6% of the mean value), and by over 0.1 eV in 3 of 11. One ordered boundary or interface at 0 K isn't a real one, which is more disordered and has many routes.", "lab_check": "This sort missed its lab check, of activation energies in metals. Differences between guests in one metal were off by 0.41 eV, or 148% of their measured size. Differences between metals' self-diffusion were off by 0.50 eV, or 54% of their measured size. Most guests' measurements are of the triple product, which includes segregation, and were compared with the route's top over the guest in the perfect crystal. The median of three of our higher-energy boundaries stood for a polycrystal. Each was taken in its easiest direction, though a real polycrystal needs the harder ones too.", "clean_boundary": {"method": "r²SCAN", "crystal": "hcp", "disorientation_deg": 76.47, "energy_J_m2": 1.985, "excess_volume_A": 0.33, "work_of_separation_J_m2": 5.03, "roomiest_hole_radius_A": 2.19, "roomiest_hole_radius_in_the_bulk_A": 1.89, "repeat_in_coincidence_cells": 1, "found_by": "A search of 1,062 trials on interatomic potentials, ranked by the learned PET-MAD, varied the grains' slide, the boundary's number of atoms and its repeat, at the crystal's composition. r²SCAN relaxed the lowest candidates, and this is the lowest of those that ended soundly, or the simplest that ties with it."}, "in_the_perfect_crystal": [{"defect": "C on a site", "searched": {"PET-MAD": {"starts": 5, "forms": 1}, "r²SCAN": {"forms": 1}}, "forms": [{"form": "A", "C": {"neighbours_A": {"Ru": [1.97, 1.97, 1.98, 1.98, 2.21]}, "next_atom_beyond_those_A": 3.15, "Voronoi_volume_A3": 11.5, "from_the_nearest_Ru_site_A": 1.59, "Bader_charge_e": -0.76}, "over_the_lowest_form_eV": {"r²SCAN": 0.0}}], "lowest_form_over_the_lowest_state_of_C_here_eV": {"r²SCAN": 1.9, "PBEsol": 2.12, "RPBE": 1.84}}, {"defect": "C as an interstitial", "searched": {"PET-MAD": {"starts": 23, "forms": 2, "paths": 15}, "r²SCAN": {"forms": 1, "paths": 1, "further_tops_looked_at": 1}}, "forms": [{"form": "A", "C": {"neighbours_A": {"Ru": [2.0, 2.0, 2.0, 2.0, 2.0, 2.0]}, "next_atom_beyond_those_A": 3.34, "Voronoi_volume_A3": 8.0, "Bader_charge_e": -0.9}, "over_the_lowest_form_eV": {"r²SCAN": 0.0}}], "lowest_form_over_the_lowest_state_of_C_here_eV": {"r²SCAN": 0.0, "PBEsol": 0.0, "RPBE": 0.0}, "main_hops": [{"hop": 1, "between_forms": ["A", "A"], "atoms_that_move_A": [["C", 2.13]], "C_at_the_top": {"neighbours_A": {"Ru": [1.83, 1.83, 1.83]}, "next_atom_beyond_those_A": 2.65, "Voronoi_volume_A3": 9.3, "Bader_charge_e": -0.63}, "top_over_its_two_ends_eV": {"r²SCAN": [1.46, 1.46]}, "top_over_the_lowest_form_eV": {"r²SCAN": 1.46}}], "lowest_route_in_any_direction": {"hops_in_a_repeat": 2, "repeat_A": 4.26, "highest_hop": 1, "migration_barrier_eV": {"r²SCAN": 1.46, "PBEsol": 1.58, "RPBE": 1.39}}}], "at_the_boundary": [{"defect": "C on a site", "searched": {"PET-MAD": {"starts": 22, "forms": 9}, "r²SCAN": {"forms": 2}}, "forms": [{"form": "A", "C": {"height_A": 1.09, "neighbours_A": {"Ru": [2.03, 2.03, 2.05, 2.08, 2.33]}, "next_atom_beyond_those_A": 2.87, "Voronoi_volume_A3": 11.3, "from_the_nearest_Ru_site_A": 0.97, "Bader_charge_e": -0.76}, "over_the_lowest_form_eV": {"r²SCAN": 0.0}}], "lowest_form_over_the_lowest_state_of_C_here_eV": {"r²SCAN": 1.19, "PBEsol": 1.22, "RPBE": 1.12}}, {"defect": "C as an interstitial", "searched": {"PET-MAD": {"starts": 65, "forms": 12, "paths": 118}, "r²SCAN": {"forms": 4, "paths": 5, "further_tops_looked_at": 3}}, "forms": [{"form": "A", "C": {"height_A": 0.0, "neighbours_A": {"Ru": [1.95, 2.01, 2.01, 2.12, 2.12]}, "next_atom_beyond_those_A": 2.97, "Voronoi_volume_A3": 10.3, "Bader_charge_e": -0.77}, "over_the_lowest_form_eV": {"r²SCAN": 0.0}}, {"form": "B", "C": {"height_A": 0.0, "neighbours_A": {"Ru": [1.95, 2.01, 2.01, 2.03, 2.25, 2.26]}, "next_atom_beyond_those_A": 3.22, "Voronoi_volume_A3": 9.7, "Bader_charge_e": -0.83}, "over_the_lowest_form_eV": {"r²SCAN": 0.23}}, {"form": "C", "C": {"height_A": 0.0, "neighbours_A": {"Ru": [1.96, 1.96, 2.03, 2.2, 2.2]}, "next_atom_beyond_those_A": 2.72, "Voronoi_volume_A3": 10.2, "Bader_charge_e": -0.75}, "over_the_lowest_form_eV": {"r²SCAN": 0.42}}], "lowest_form_over_the_lowest_state_of_C_here_eV": {"r²SCAN": 0.0, "PBEsol": 0.0, "RPBE": 0.0}, "main_hops": [{"hop": 1, "between_forms": ["A", "B"], "atoms_that_move_A": [["C", 1.43]], "C_at_the_top": {"height_A": 0.0, "neighbours_A": {"Ru": [1.91, 1.91, 2.01, 2.23]}, "next_atom_beyond_those_A": 2.7, "Voronoi_volume_A3": 10.4, "Bader_charge_e": -0.71}, "top_over_its_two_ends_eV": {"r²SCAN": [0.39, 0.15]}, "top_over_the_lowest_form_eV": {"r²SCAN": 0.39}}, {"hop": 2, "between_forms": ["B", "C"], "atoms_that_move_A": [["C", 1.24]], "C_at_the_top": {"height_A": 0.0, "neighbours_A": {"Ru": [1.92, 1.92, 2.01]}, "next_atom_beyond_those_A": 2.43, "Voronoi_volume_A3": 10.4, "Bader_charge_e": -0.73}, "top_over_its_two_ends_eV": {"r²SCAN": [0.22, 0.03]}, "top_over_the_lowest_form_eV": {"r²SCAN": 0.45}}, {"hop": 3, "between_forms": ["B", "C"], "atoms_that_move_A": [["C", 2.87]], "C_at_the_top": {"height_A": 0.0, "neighbours_A": {"Ru": [1.83, 1.92, 1.93]}, "next_atom_beyond_those_A": 2.58, "Voronoi_volume_A3": 10.7, "Bader_charge_e": -0.71}, "top_over_its_two_ends_eV": {"r²SCAN": [1.11, 0.92]}, "top_over_the_lowest_form_eV": {"r²SCAN": 1.35}}, {"hop": 4, "between_forms": ["A", "B"], "atoms_that_move_A": [["C", 3.28]], "C_at_the_top": {"height_A": 1.09, "neighbours_A": {"Ru": [1.85, 1.87, 1.94]}, "next_atom_beyond_those_A": 2.33, "Voronoi_volume_A3": 10.2, "Bader_charge_e": -0.71}, "top_over_its_two_ends_eV": {"r²SCAN": [1.67, 1.44]}, "top_over_the_lowest_form_eV": {"r²SCAN": 1.67}}], "lowest_route_along_[1-100]": {"hops_in_a_repeat": 2, "repeat_A": {"[1-100]": 4.68, "[22-4-3]": 0.0}, "highest_hop": 4, "migration_barrier_eV": {"r²SCAN": 1.67, "PBEsol": 1.82, "RPBE": 1.55}}, "lowest_route_along_[22-4-3]": {"hops_in_a_repeat": 4, "repeat_A": {"[1-100]": 0.0, "[22-4-3]": 6.89}, "highest_hop": 3, "migration_barrier_eV": {"r²SCAN": 1.35, "PBEsol": 1.47, "RPBE": 1.25}}}], "result": {"in the perfect crystal": {"carried_in_r²SCAN_by": "C as an interstitial", "activation_energy_eV": {"r²SCAN": 1.46, "PBEsol": 1.58, "RPBE": 1.39}}, "along [1-100]": {"carried_in_r²SCAN_by": "C as an interstitial", "activation_energy_eV": {"r²SCAN": 1.67, "PBEsol": 1.82, "RPBE": 1.55}}, "along [22-4-3]": {"carried_in_r²SCAN_by": "C as an interstitial", "activation_energy_eV": {"r²SCAN": 1.35, "PBEsol": 1.47, "RPBE": 1.25}}, "segregation_energy_eV_negative_if_bound": {"r²SCAN": -1.42, "PBEsol": -1.47, "RPBE": -1.26}, "easiest_top_over_the_lowest_state_in_the_perfect_crystal_eV": {"r²SCAN": -0.08, "PBEsol": -0.01, "RPBE": -0.01}, "easiest_direction_less_the_perfect_crystal_eV": {"r²SCAN": -0.11, "PBEsol": -0.11, "RPBE": -0.15}, "agreement": "The methods agree on the sign. In r²SCAN, PBEsol and RPBE the activation energy is lower along the boundary. They span 0.04 eV, or 27% of the largest.", "with_the_segregation_energy_counted": {"about": "That difference plus the segregation energy is the change in the activation energy of the flux of C, while it's dilute and in equilibrium with the perfect crystal. A strongly bound one soon fills its sites, and then gains less.", "easiest_direction_less_the_perfect_crystal_eV": {"r²SCAN": -1.53, "PBEsol": -1.59, "RPBE": -1.4}, "agreement": "The methods agree on the sign. In r²SCAN, PBEsol and RPBE that flux has a lower activation energy along the boundary. They span 0.19 eV, or 12% of the largest."}, "log10_rates": {"about": "The common logarithm of (kT/h) exp(−E/kT), per second, with that activation energy as E. The prefactor is assumed, and entropies and correlation are left out, so it may be off by a few powers of ten.", "at_100_C": {"easiest direction": {"r²SCAN": -5.3, "PBEsol": -7.0, "RPBE": -4.0, "spread": 3.0}, "perfect crystal": {"r²SCAN": -6.8, "PBEsol": -8.4, "RPBE": -5.9, "spread": 2.5}}, "at_400_C": {"easiest direction": {"r²SCAN": 3.0, "PBEsol": 2.1, "RPBE": 3.8, "spread": 1.7}, "perfect crystal": {"r²SCAN": 2.2, "PBEsol": 1.3, "RPBE": 2.7, "spread": 1.4}}}}, "structures": {"of": "C as an interstitial, at the boundary, relaxed in r²SCAN", "cell_A": [[4.6836, -6.8859, 0.0], [4.6836, 6.8859, 0.0], [0.0, 0.0, 25.7668]], "boundary_at_z_A": 12.88, "symbols": "Ru Ru Ru Ru Ru Ru Ru Ru Ru Ru Ru Ru Ru Ru Ru Ru Ru Ru Ru Ru Ru Ru Ru Ru Ru Ru Ru Ru Ru Ru Ru Ru Ru Ru Ru Ru Ru Ru Ru Ru Ru Ru Ru Ru Ru Ru Ru Ru Ru Ru Ru Ru Ru Ru Ru Ru Ru Ru Ru Ru Ru Ru Ru Ru Ru Ru Ru Ru Ru Ru Ru Ru Ru Ru Ru Ru Ru Ru Ru Ru Ru Ru Ru Ru Ru Ru Ru Ru Ru Ru Ru Ru Ru Ru Ru Ru Ru Ru Ru Ru Ru Ru Ru Ru Ru Ru Ru Ru Ru Ru Ru Ru Ru Ru Ru Ru Ru Ru Ru Ru C", "lowest_form_A": [[2.74, 0.72, 0.0], [4.29, 4.16, 0.0], [0.39, 1.71, 1.16], [1.95, 5.15, 1.16], [4.28, 6.17, 1.78], [2.75, 2.72, 1.78], [2.75, 2.72, 23.99], [4.28, 6.17, 23.99], [1.95, 5.15, 24.6], [0.39, 1.71, 24.6], [7.42, 0.72, 0.0], [8.97, 4.16, 0.0], [5.08, 1.71, 1.16], [6.63, 5.15, 1.16], [8.96, 6.17, 1.78], [7.43, 2.72, 1.78], [7.43, 2.72, 23.99], [8.96, 6.17, 23.99], [6.63, 5.15, 24.6], [5.08, 1.71, 24.6], [1.98, 0.39, 2.61], [0.36, 3.83, 2.61], [4.26, 1.45, 3.55], [2.77, 4.89, 3.55], [0.39, 5.95, 4.33], [1.95, 2.51, 4.32], [2.72, 0.12, 5.18], [4.3, 3.57, 5.18], [1.94, 4.64, 6.0], [0.4, 1.19, 6.0], [2.74, 2.25, 6.85], [4.29, 5.69, 6.86], [0.38, 3.31, 7.67], [1.96, 6.76, 7.68], [2.72, 4.37, 8.53], [4.29, 0.92, 8.53], [0.42, 5.44, 9.32], [1.91, 1.98, 9.29], [2.7, 6.5, 10.25], [4.32, 3.07, 10.19], [1.94, 4.15, 11.08], [0.42, 0.71, 11.07], [2.7, 1.75, 11.69], [4.29, 5.18, 11.7], [1.98, 6.13, 12.88], [0.42, 2.7, 12.88], [4.29, 5.18, 14.07], [2.71, 1.75, 14.07], [0.42, 0.71, 14.7], [1.94, 4.16, 14.69], [2.7, 6.5, 15.52], [4.32, 3.07, 15.58], [0.42, 5.44, 16.45], [1.91, 1.98, 16.48], [4.3, 0.93, 17.24], [2.72, 4.37, 17.24], [1.96, 6.76, 18.09], [0.38, 3.31, 18.09], [2.74, 2.25, 18.92], [4.29, 5.69, 18.91], [1.95, 4.64, 19.77], [0.4, 1.19, 19.77], [4.3, 3.57, 20.59], [2.72, 0.12, 20.59], [1.95, 2.51, 21.44], [0.39, 5.95, 21.44], [4.26, 1.45, 22.22], [2.77, 4.89, 22.22], [1.98, 0.39, 23.16], [0.36, 3.83, 23.15], [6.66, 0.39, 2.61], [5.04, 3.83, 2.61], [8.94, 1.45, 3.55], [7.45, 4.89, 3.55], [5.07, 5.95, 4.33], [6.64, 2.51, 4.33], [7.41, 0.12, 5.18], [8.98, 3.57, 5.18], [6.63, 4.64, 6.0], [5.08, 1.19, 6.0], [7.42, 2.24, 6.86], [8.98, 5.69, 6.86], [5.07, 3.31, 7.67], [6.64, 6.75, 7.68], [7.42, 4.38, 8.51], [8.97, 0.93, 8.53], [5.11, 5.44, 9.3], [6.61, 2.0, 9.31], [7.38, 6.47, 10.24], [9.01, 3.05, 10.24], [6.62, 4.14, 11.06], [5.1, 0.66, 11.08], [7.45, 1.73, 11.72], [8.96, 5.13, 11.72], [6.6, 6.14, 12.88], [5.14, 2.87, 12.88], [8.96, 5.13, 14.04], [7.45, 1.73, 14.05], [5.1, 0.66, 14.69], [6.62, 4.14, 14.71], [7.39, 6.48, 15.52], [9.02, 3.05, 15.52], [5.11, 5.44, 16.46], [6.61, 2.0, 16.45], [8.98, 0.93, 17.24], [7.42, 4.38, 17.26], [6.65, 6.76, 18.09], [5.07, 3.31, 18.09], [7.42, 2.24, 18.91], [8.98, 5.69, 18.91], [6.63, 4.64, 19.77], [5.08, 1.2, 19.77], [8.98, 3.57, 20.59], [7.41, 0.12, 20.59], [6.64, 2.51, 21.44], [5.07, 5.95, 21.44], [8.94, 1.45, 22.22], [7.45, 4.89, 22.22], [6.67, 0.39, 23.15], [5.04, 3.83, 23.15], [4.33, 1.09, 12.88]], "top_of_the_easiest_route_A": [[2.74, 0.72, 0.0], [4.29, 4.16, 0.0], [0.39, 1.71, 1.16], [1.95, 5.15, 1.16], [4.28, 6.17, 1.78], [2.75, 2.72, 1.78], [2.75, 2.72, 23.99], [4.28, 6.17, 23.99], [1.95, 5.15, 24.6], [0.39, 1.71, 24.6], [7.42, 0.72, 0.0], [8.97, 4.16, 0.0], [5.08, 1.71, 1.16], [6.63, 5.15, 1.16], [8.96, 6.17, 1.78], [7.43, 2.72, 1.78], [7.43, 2.72, 23.99], [8.96, 6.17, 23.99], [6.63, 5.15, 24.6], [5.08, 1.71, 24.6], [1.98, 0.39, 2.61], [0.36, 3.83, 2.61], [4.26, 1.45, 3.55], [2.77, 4.89, 3.55], [0.39, 5.95, 4.33], [1.95, 2.51, 4.33], [2.73, 0.12, 5.18], [4.3, 3.57, 5.18], [1.94, 4.64, 5.99], [0.4, 1.19, 6.0], [2.74, 2.24, 6.85], [4.29, 5.69, 6.85], [0.39, 3.31, 7.67], [1.95, 6.75, 7.67], [2.72, 4.37, 8.52], [4.3, 0.93, 8.54], [0.42, 5.46, 9.33], [1.92, 1.99, 9.29], [2.68, 6.48, 10.21], [4.29, 3.07, 10.19], [1.95, 4.15, 11.1], [0.45, 0.7, 11.06], [2.7, 1.69, 11.68], [4.28, 5.24, 11.68], [1.96, 6.15, 12.88], [0.41, 2.7, 12.88], [4.28, 5.24, 14.09], [2.7, 1.69, 14.09], [0.45, 0.7, 14.71], [1.95, 4.15, 14.67], [2.68, 6.48, 15.56], [4.29, 3.07, 15.57], [0.42, 5.46, 16.44], [1.92, 1.99, 16.48], [4.3, 0.93, 17.23], [2.72, 4.37, 17.25], [1.96, 6.76, 18.1], [0.38, 3.31, 18.09], [2.74, 2.24, 18.91], [4.29, 5.69, 18.92], [1.95, 4.64, 19.77], [0.4, 1.19, 19.77], [4.3, 3.57, 20.59], [2.73, 0.12, 20.59], [1.95, 2.51, 21.44], [0.39, 5.95, 21.44], [4.26, 1.44, 22.22], [2.77, 4.89, 22.22], [1.98, 0.39, 23.16], [0.36, 3.83, 23.15], [6.66, 0.39, 2.61], [5.04, 3.83, 2.61], [8.94, 1.45, 3.55], [7.45, 4.89, 3.55], [5.07, 5.95, 4.32], [6.64, 2.51, 4.33], [7.41, 0.12, 5.17], [8.98, 3.57, 5.18], [6.63, 4.64, 6.0], [5.08, 1.19, 5.99], [7.42, 2.24, 6.86], [8.97, 5.69, 6.86], [5.07, 3.31, 7.66], [6.64, 6.75, 7.68], [7.42, 4.36, 8.54], [8.98, 0.93, 8.52], [5.12, 5.43, 9.3], [6.59, 1.99, 9.3], [7.39, 6.46, 10.26], [9.04, 3.06, 10.22], [6.6, 4.14, 11.09], [5.1, 0.72, 11.11], [7.52, 1.68, 11.62], [8.97, 5.16, 11.73], [6.62, 6.18, 12.88], [4.52, 3.0, 12.88], [8.98, 5.16, 14.04], [7.52, 1.68, 14.14], [5.1, 0.72, 14.66], [6.6, 4.14, 14.68], [7.39, 6.46, 15.51], [9.04, 3.07, 15.54], [5.11, 5.44, 16.47], [6.59, 2.0, 16.47], [8.98, 0.93, 17.25], [7.42, 4.36, 17.23], [6.65, 6.75, 18.09], [5.06, 3.32, 18.1], [7.42, 2.24, 18.91], [8.98, 5.69, 18.9], [6.63, 4.64, 19.77], [5.08, 1.19, 19.77], [8.98, 3.57, 20.59], [7.41, 0.13, 20.6], [6.64, 2.51, 21.44], [5.07, 5.95, 21.44], [8.94, 1.45, 22.22], [7.45, 4.89, 22.22], [6.66, 0.39, 23.16], [5.04, 3.83, 23.16], [6.18, 2.24, 12.88]]}, "run_times": ["search for forms and paths on the learned potential PET-MAD, 12 runs (96 to 121 atoms): 2 to 330 s each on 8 vCPUs (AMD EPYC, Intel Xeon).", "search for forms and paths on the learned potential PET-MAD (121 atoms): 921 s on 16 vCPUs (AMD EPYC).", "r²SCAN relaxations of forms, paths and saddles in the DFT code, 15 runs (96 to 121 atoms): 268 to 4,361 s each on 8 vCPUs (AMD EPYC, Intel Xeon).", "r²SCAN single point, with a search for lower electronic states, in the DFT code, 8 runs (120 to 121 atoms): 40 to 46 s each on one H100.", "PBEsol stresses of the perfect crystal, for its lattice, in the DFT code (2 atoms): 13 s on 16 vCPUs (AMD EPYC).", "PBEsol single point, with a search for lower electronic states, in the DFT code, 5 runs (120 to 121 atoms): 21 to 27 s each on one H100.", "RPBE stresses of the perfect crystal, for its lattice, in the DFT code (2 atoms): 13 s on 16 vCPUs (AMD EPYC).", "RPBE single point, with a search for lower electronic states, in the DFT code, 5 runs (120 to 121 atoms): 23 to 36 s each on one H100.", "r²SCAN single point, with a search for lower electronic states, in the DFT code (120 atoms): 45 s on one H200.", "r²SCAN single point, with a search for lower electronic states, in the DFT code, 4 runs (96 to 97 atoms): 676 to 835 s each on 8 vCPUs (AMD EPYC).", "PBEsol single point, with a search for lower electronic states, in the DFT code, 4 runs (96 to 97 atoms): 264 to 1,004 s each on 8 vCPUs (AMD EPYC, Intel Xeon).", "RPBE single point, with a search for lower electronic states, in the DFT code, 4 runs (96 to 97 atoms): 291 to 504 s each on 8 vCPUs (AMD EPYC, Intel Xeon)."]}